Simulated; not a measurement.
{"formula": "Ca2Ir3In9", "space_group": "Cmcm", "property": "orbital make-up of the electronic states", "method": {"name": "r²SCAN, with Löwdin's projections of the states", "program": "our DFT code", "known_error": "In our tests on 61 crystals, our DFT code and VASP agreed within 0.05 eV on a centre and 1 point on a share nine times in ten, but another choice of orbitals often changes a share by 10 to 60% of itself, and typically moves a centre by 0.1 eV, or by 0.3 for an early metal's d and 0.7 for a metal's p."}, "notes": ["Our DFT code projects the states on free atoms' orbitals, made orthogonal by Löwdin's method, and our own script averages over energy, so counts and shares are approximate.", "A shell's centre is the mean energy of the middle 80% of its filled states, over all its element's atoms, and its marks are the means around their 10% and 90% points. Its count includes its share of the bonds, so a formally empty shell has one too.", "Energies are from the Fermi level, and states are counted down to −12 eV, or −17 for In 5s and In 5p. A shell may have gaps between its marks, so its centre is a mean and needn't be a level. Weight in a distant band can pull a mark far out, and the centre too.", "Densities of states are of both spins, and are converged to about 5%, except beside narrow peaks and in dips. Those at the Fermi level are averaged over about 0.1 eV, so beside a steep edge they take in its tail.", "The rest of the states lies in shells that aren't named, such as most elements' outer s, or in no orbital, as between the atoms. Most metals' empty p shells aren't projected on, so their neighbours' counts and shares take in part of that weight.", "The empty d shell of Ca is projected on for the shares, and not for the counts.", "The d shell of Ca is wide enough to take in part of the neighbours' states, so its weight at the Fermi level can be too high.", "These states are calculated without spin–orbit coupling, which would split In 5p and Ir 5d."], "values": {"filled_shells": {"Ir 5d": {"electrons_per_atom": 8.2, "centre_eV": -2.42, "lower_mark_eV": -4.2, "upper_mark_eV": -1.0}, "In 5s": {"electrons_per_atom": 1.1, "centre_eV": -5.87, "lower_mark_eV": -9.0, "upper_mark_eV": -2.1}, "In 5p": {"electrons_per_atom": 2.2, "centre_eV": -3.36, "lower_mark_eV": -7.6, "upper_mark_eV": -0.6}}, "states_at_the_fermi_level_per_eV_per_atom": 0.39, "mean_states_per_eV_per_atom_in_ranges_from_the_fermi_level": {"−1.5 to 0 eV": 0.52, "−0.3 to 0 eV": 0.35, "0 to 0.3 eV": 0.38, "0 to 1.5 eV": 0.22}, "shares_at_the_fermi_level_percent": {"In 5p": 48, "Ir 5d": 25, "Ca 3d": 15, "In 5s": 8, "the rest": 5}, "states_at_the_fermi_level_per_eV_per_atom_of_its_element": {"Ca 3d": 0.41, "Ir 5d": 0.45, "In 5s": 0.047, "In 5p": 0.29}}, "structure": {"cell": {"a": 14.044, "b": 8.141, "c": 10.472}, "sites": [["Ca", "8g", 0.1645, 0.1664, 0.25], ["Ir", "4a", 0, 0, 0], ["Ir", "8e", 0.3295, 0, 0], ["In", "4c", 0, 0.8868, 0.25], ["In", "8f", 0, 0.3301, 0.0619], ["In", "8g", 0.1114, 0.5517, 0.25], ["In", "16h", 0.1688, 0.1654, 0.574]], "relaxed_in": "r²SCAN", "starting_structure": "a guess, made by putting other elements into another crystal's structure, and relaxing or resizing it with learned potentials"}, "ground_state": {"method": "r²SCAN", "program": "our DFT code", "energy_above_hull_meV_per_atom": 6, "magnetic_order": "none"}, "notes_on_the_results": {"notes": ["Within 1.5 eV of the Fermi level the density of states, per eV and atom and averaged over about 0.1 eV, is highest (0.68) at −0.85 eV. Within 1.5 eV of the Fermi level it is lowest (0.068) at +1.20 eV."]}, "run_times": {"this_property": ["Our DFT code, r²SCAN single point with density of states, 2 runs (28 atoms, 100 k-points, 700-point k-mesh for the density of states): 3.6 to 4.1 min each on 16 vCPUs (Intel Xeon).", "Of these, the runs added for the analysis of the shells (methods run: r²SCAN) used 57 vCPU-minutes.", "Of these, the runs added for the analysis of the Fermi level (methods run: r²SCAN) used 65 vCPU-minutes.", "A calculation may also rest on runs that weren't added for it."]}}